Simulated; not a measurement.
{"series": "Thermal ALD on Ru(0001) with CO", "what_changes": "the metal's precursor", "about": "These values are gathered from the members' own records, and the series may have further members that aren't given here. A pair of members is compared in the methods that have both. The methods disagree on it if two put it in opposite orders, each by more than any stated margin, and it's otherwise too close to tell if one is within that margin. Signs are counted likewise. A percentage is null where the mean size is within the margin. Agreement between methods doesn't show that they're right.", "quantities": [{"quantity": "the lowest temperature at which the film grows, limited or not, in K", "methods_and_checks": ["Our own mean-field simulations of thermal ALD on one face of the film, every 25 °C from 50 to 650 °C, with rate constants from plane-wave DFT: rev-vdW-DF2's structures and vibrations, and each functional's single points. The model has only the film's own surface and buries free carbon only where a quantity says so, so it can miss the decomposition that ends a real window. It assumes that by-products never return, so that an uphill cycle can run, that a dose of Si or B limits itself, and that just one layer of a compound film can react in a cycle, and mixes freely. It also assumes that H and a co-reactant's own species don't crowd the precursor's, though in DFT's layers they do. Many windows rest on that, so a note gives rev-vdW-DF2's value with shared crowding where it differs. Each cycle has its own list of steps, whose choice can change a carbon-bearing precursor's growth hundreds of times, and decide whether there is any. A full layer can jam, since a step's products need their whole size in it, which can give a false lack of growth. Growth can be very sensitive to those sizes: making one residue 7% smaller cut one cycle's a hundredfold, and giving fragments that differ only in H their own sizes, in place of one, moved some onsets by over 200 K, in several functionals alike. Growth counts as the film's where it's near its composition, the precursor doesn't go on depositing with its residues, and no one foreign solid stays favoured, with over one atom a nm² of its foreign elements on the face, through all the doses (in unlimited growth, the precursor's) of the last cycle, or of most of the last ones where they swing. One usually is after some dose, so a real film may be impure. Growth doesn't count as self-limited where a longer dose of the precursor, or of a co-reactant with Al or Zn, was found to raise the deposit steeply, to several layers. All four functionals put every checked deposition from a halide, a carbonyl or RuO4 too far uphill, by about half of its enthalpy's mean size, so a lack of growth, or etching, may be false even where they agree. This model missed our pass mark against published processes (70% of each outcome right, and temperatures within 50 K, better than guessing their median and 75% in order). So did an earlier version, whose cases guided its changes. It ran at its own doses, on flat faces, and is fitted to no case, but wasn't built blind to any. Growth counted, self-limited or not, at any temperature that the paper tried, unless one foreign solid stayed favoured. The figures are rev-vdW-DF2's. Its new cases are too few for a pass. Of 6 processes that grew the metal, it grew it in 3, but all of those are just old cases with one more dose. In 6 that grew an oxide or a nitride, it grew no metal, but nothing else either. For 7 precursors, its temperatures of decomposition were a mean 219 K from the published ones (42% of the absolute temperature; +162 K with its sign), or 120 K (23%; +40 K) if their carbon can become graphite, against 85 K for guessing their median. Many of the published ones are only upper bounds, and one is disputed. On the old cases, which are no test of the changes, it grew the metal in 19 of the 24 that did (RPBE in 4, and rev-vdW-DF2 in 2 if every adsorbate crowds every other), and wrongly in 3 of the 11 that didn't. It was off by 78 K (16%; +58 K) in 18 lowest reported temperatures of growth, against 47 K for guessing, and by 267 K (50%; +255 K) in 8 of decomposition, or 126 K (24%; +37 K) with graphite, against 86 K. Temperatures outside 50 to 650 °C count as those ends, and without graphite 9 of the 15 precursors didn't decompose below 650 °C. Most of the processes that grew the metal burn the ligands of Ru, Rh or Ir, and none confirms the model's growth from a chloride, or of a silicide or an aluminide. The model also missed our pass mark on published processes for Co, Cu, Ni, Pt, W and four nitrides, with no silicide or aluminide among them. They were listed beforehand, but the model was then changed after runs on closely related cycles, and a few weren't calculated. In rev-vdW-DF2 it grew the metal in 13 of 15 that did (7 if every adsorbate crowds every other, and 4 in RPBE), though two of those were only a Cu precursor's own decomposition. The count stayed at 13 until more of nitrogen's steps were added, which made it 14, but that came after these results had been seen, so the gain is no test. It grew the metal in just 2 of 12 more that had been set aside as poorer tests. It grew a conducting nitride in 2 of 10 that did, and only from 450 °C. Of 28 that gave an oxide, another nitride or nothing, it wrongly grew the conductor in 11 (4 with that crowding), and nothing in 14. With O₂ or O₃ as the only co-reactant, all 12 processes of Co, Cu, Ni and W really gave oxides, but it gave the metal in 7. It was off by a mean 122 K (23% of the absolute temperature; +89 K with its sign) in 11 lowest reported temperatures of growth, most of all on the nitrides, against 79 K for guessing their median. In 11 temperatures of decomposition, many only bounds and none on Cu or Ni, it was off by 264 K (51%; +264 K), or 135 K (26%; +84 K) with graphite, against 66 K. Those figures count as 650 °C the 2 that didn't grow below that, and the 7 that didn't decompose (1 with graphite)."], "members": [{"member": "RuO4", "note": "Perhaps lower in rev-vdW-DF2, r²SCAN+rVV10, optB88-vdW and RPBE. At 225 °C rev-vdW-DF2 favours solid RuO2 after RuO4, by 0.16 eV an atom. The model keeps such atoms on top, for another dose to remove, so a real film may be less pure, or that solid. RuO3 leaves as fast as its vapour pressure in the model allows at 425 to 650 °C in rev-vdW-DF2; 625 to 650 °C in r²SCAN+rVV10; 450 to 650 °C in optB88-vdW. That rate is an upper bound, and the pressure can be several powers of ten off, so any etching, onset or end of growth there is unsure. At 50 to 75 °C in r²SCAN+rVV10 the cycles don't settle, but swing, and their mean is given. Such swings need the model's uniform layer, and may not be real.", "rev-vdW-DF2": 323.0, "r²SCAN+rVV10": 323.0, "optB88-vdW": 323.0, "RPBE": 323.0}, {"member": "RuOF4", "note": "None up to 923 K in RPBE. At 375 °C rev-vdW-DF2 favours solid RuO2 after RuOF4, by 0.37 eV an atom. The model keeps such atoms on top, for another dose to remove, so a real film may be less pure, or that solid. That rate is an upper bound, and the pressure can be several powers of ten off, so any etching, onset or end of growth there is unsure. Up to 400 °C the film is etched as RuF4 (which is assumed to be as volatile as RhF4) in only some functionals (350 to 400 °C in RPBE), so that may be their error. At 150 °C in optB88-vdW the face grows under a layer of RuF3*, whose volatility is assumed and whose size is rough, so that growth may be false.", "optB88-vdW": 423.0}]}, {"quantity": "the width of the film's window of self-limited growth up to 400 °C, in K (25 for each temperature in it)", "methods_and_checks": ["Our own mean-field simulations of thermal ALD on one face of the film, every 25 °C from 50 to 650 °C, with rate constants from plane-wave DFT: rev-vdW-DF2's structures and vibrations, and each functional's single points. The model has only the film's own surface and buries free carbon only where a quantity says so, so it can miss the decomposition that ends a real window. It assumes that by-products never return, so that an uphill cycle can run, that a dose of Si or B limits itself, and that just one layer of a compound film can react in a cycle, and mixes freely. It also assumes that H and a co-reactant's own species don't crowd the precursor's, though in DFT's layers they do. Many windows rest on that, so a note gives rev-vdW-DF2's value with shared crowding where it differs. Each cycle has its own list of steps, whose choice can change a carbon-bearing precursor's growth hundreds of times, and decide whether there is any. A full layer can jam, since a step's products need their whole size in it, which can give a false lack of growth. Growth can be very sensitive to those sizes: making one residue 7% smaller cut one cycle's a hundredfold, and giving fragments that differ only in H their own sizes, in place of one, moved some onsets by over 200 K, in several functionals alike. Growth counts as the film's where it's near its composition, the precursor doesn't go on depositing with its residues, and no one foreign solid stays favoured, with over one atom a nm² of its foreign elements on the face, through all the doses (in unlimited growth, the precursor's) of the last cycle, or of most of the last ones where they swing. One usually is after some dose, so a real film may be impure. Growth doesn't count as self-limited where a longer dose of the precursor, or of a co-reactant with Al or Zn, was found to raise the deposit steeply, to several layers. All four functionals put every checked deposition from a halide, a carbonyl or RuO4 too far uphill, by about half of its enthalpy's mean size, so a lack of growth, or etching, may be false even where they agree. This model missed our pass mark against published processes (70% of each outcome right, and temperatures within 50 K, better than guessing their median and 75% in order). So did an earlier version, whose cases guided its changes. It ran at its own doses, on flat faces, and is fitted to no case, but wasn't built blind to any. Growth counted, self-limited or not, at any temperature that the paper tried, unless one foreign solid stayed favoured. The figures are rev-vdW-DF2's. Its new cases are too few for a pass. Of 6 processes that grew the metal, it grew it in 3, but all of those are just old cases with one more dose. In 6 that grew an oxide or a nitride, it grew no metal, but nothing else either. For 7 precursors, its temperatures of decomposition were a mean 219 K from the published ones (42% of the absolute temperature; +162 K with its sign), or 120 K (23%; +40 K) if their carbon can become graphite, against 85 K for guessing their median. Many of the published ones are only upper bounds, and one is disputed. On the old cases, which are no test of the changes, it grew the metal in 19 of the 24 that did (RPBE in 4, and rev-vdW-DF2 in 2 if every adsorbate crowds every other), and wrongly in 3 of the 11 that didn't. It was off by 78 K (16%; +58 K) in 18 lowest reported temperatures of growth, against 47 K for guessing, and by 267 K (50%; +255 K) in 8 of decomposition, or 126 K (24%; +37 K) with graphite, against 86 K. Temperatures outside 50 to 650 °C count as those ends, and without graphite 9 of the 15 precursors didn't decompose below 650 °C. Most of the processes that grew the metal burn the ligands of Ru, Rh or Ir, and none confirms the model's growth from a chloride, or of a silicide or an aluminide. The model also missed our pass mark on published processes for Co, Cu, Ni, Pt, W and four nitrides, with no silicide or aluminide among them. They were listed beforehand, but the model was then changed after runs on closely related cycles, and a few weren't calculated. In rev-vdW-DF2 it grew the metal in 13 of 15 that did (7 if every adsorbate crowds every other, and 4 in RPBE), though two of those were only a Cu precursor's own decomposition. The count stayed at 13 until more of nitrogen's steps were added, which made it 14, but that came after these results had been seen, so the gain is no test. It grew the metal in just 2 of 12 more that had been set aside as poorer tests. It grew a conducting nitride in 2 of 10 that did, and only from 450 °C. Of 28 that gave an oxide, another nitride or nothing, it wrongly grew the conductor in 11 (4 with that crowding), and nothing in 14. With O₂ or O₃ as the only co-reactant, all 12 processes of Co, Cu, Ni and W really gave oxides, but it gave the metal in 7. It was off by a mean 122 K (23% of the absolute temperature; +89 K with its sign) in 11 lowest reported temperatures of growth, most of all on the nitrides, against 79 K for guessing their median. In 11 temperatures of decomposition, many only bounds and none on Cu or Ni, it was off by 264 K (51%; +264 K), or 135 K (26%; +84 K) with graphite, against 66 K. Those figures count as 650 °C the 2 that didn't grow below that, and the 7 that didn't decompose (1 with graphite)."], "members": [{"member": "RuO4", "note": "At 225 °C rev-vdW-DF2 favours solid RuO2 after RuO4, by 0.16 eV an atom. The model keeps such atoms on top, for another dose to remove, so a real film may be less pure, or that solid. RuO3 leaves as fast as its vapour pressure in the model allows at 425 to 650 °C in rev-vdW-DF2; 625 to 650 °C in r²SCAN+rVV10; 450 to 650 °C in optB88-vdW. That rate is an upper bound, and the pressure can be several powers of ten off, so any etching, onset or end of growth there is unsure. At 50 to 75 °C in r²SCAN+rVV10 the cycles don't settle, but swing, and their mean is given. Such swings need the model's uniform layer, and may not be real.", "rev-vdW-DF2": 375.0, "r²SCAN+rVV10": 375.0, "optB88-vdW": 375.0, "RPBE": 375.0}, {"member": "RuOF4", "note": "At 375 °C rev-vdW-DF2 favours solid RuO2 after RuOF4, by 0.37 eV an atom. The model keeps such atoms on top, for another dose to remove, so a real film may be less pure, or that solid. That rate is an upper bound, and the pressure can be several powers of ten off, so any etching, onset or end of growth there is unsure. Up to 400 °C the film is etched as RuF4 (which is assumed to be as volatile as RhF4) in only some functionals (350 to 400 °C in RPBE), so that may be their error. At 150 °C in optB88-vdW the face grows under a layer of RuF3*, whose volatility is assumed and whose size is rough, so that growth may be false.", "RPBE": 0.0}]}]}